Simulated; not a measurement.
{"film": "amorphous In–Ga–Zn oxide (In:Ga:Zn = 1:1:2)", "defect": "one added F", "series": "Added F atoms in amorphous In–Ga–Zn oxide (In:Ga:Zn = 1:1:2), from site to site", "method": "Plane-wave PAW DFT in our DFT code, at the one k-point (¼, ¼, ¼) and at the film's own fixed lattice. r²SCAN found the structures, with the middle of a smooth cutoff at 330 eV in the searches and then at 540 eV. HSE06, DD-PBE0 and HISS are single points at those structures, at 510 eV. DD-PBE0 has 1/ε∞ = 0.28 of exact exchange, by the film's calculated ε∞, and HISS is a double range-separated hybrid. An even number of electrons was relaxed without spin, and then tested for a lower magnetic state in r²SCAN, but not in the hybrids. \"HSE06, relaxed\" is no single point, but has each structure converged again in HSE06. At each charge DFT relaxed starting structures about the site. Where a first round of those gave a form of the wanted sort, with an even number of electrons, a learned potential proposed more. The lowest form of that sort was taken, which needn't be the lowest in the cell. Where hops were searched, it then settled, step by step, into any lower minimum that it reaches with its charge kept, either over less than 0.2 eV or, if that minimum is no hop away, by a way no higher than its lowest hop. The film wasn't annealed about it. Only the ion F⁻ was searched, between the film's atoms or in the place of an O that it pushes out. The first starts lay within about 3.5 Å of the chosen O, and were followed wherever they relaxed to. A hop moves the defect by over 1.5 Å, or changes which anions are bonded to each other. It keeps its charge all the way, and in r²SCAN has a barrier back of at least 0.15 eV. Ways on which the charge leaves for a band weren't aimed at, and don't count. A move of under 2.5 Å counts only if the ion both loses a metal and gains one. Changing places with an O was hardly searched. A hop may only cross the void that it's in, and leaving that can take several times as much, so the lowest doesn't show how mobile it is. A hop's barrier is r²SCAN's highest saddle over the start, with no zero-point energy or correction for images. Where it has several, those within 0.1 eV of that one were tested too, and some lower ones, as where its prefactor is large. Its rate adds the waiting time over any of them that lengthens the wait by a quarter or more in some method. An untested one may still be the slowest. A rate is along that one way, and counts no time in any minimum but the start. A hop's end may fall further. A single hop may be undone, so these aren't the activation energies of diffusion. Climbing-image nudged elastic bands (NEBs) ran towards the likeliest neighbouring minima. A saddle was sought at each hump, and any that converged was relaxed down both sides, until saddles, or NEBs with no hump, joined the two ends, or a few rounds had run. The lowest hops found are given, with each sort of end in turn. Rates are from harmonic transition-state theory with quantum modes and no thermal expansion, times Skodje and Truhlar's tunnelling factor for a parabolic barrier. A prefactor is one saddle's rate divided by exp(−barrier/kT), so it includes the zero-point energy, which the barrier leaves out. Every method's rate has r²SCAN's prefactor, in which any other mode within 15 cm⁻¹ of zero counts as 15. The modes are the whole cell's, at the lower cutoff. Structures and charges are r²SCAN's. A way that was still unjoined after a few rounds of NEBs was dropped, unless those put it under every joined hop, in which case more were run. In, Ga and Zn count as bonded to O, F or N within 2.65, 2.35 and 2.5 Å, and to Cl within 0.35 more. Two anions are bonded within 2.1 Å, or 2.3 with Cl. A metal's count of O leaves out an added O₂. Its bond to O is broken or made if it passes that length by 0.15 Å on both sides.", "film's_making": "The film is modelled by 8 cubic, periodic and stoichiometric cells of 162 atoms, with no surface and no hydrogen of their own. A learned potential cooled each from a melt, at 30 K/ps from 1,900 to 700 K, at no pressure. Most compositions were cooled more slowly, but those like this one then tend to crystallise. r²SCAN relaxed the cells to zero pressure, though a cube keeps a shear stress of about 1 GPa, and aged them: it put a vacancy (neutral, and +2) or a proton at each O, or a hydride beside each metal atom, relaxed, undid that and relaxed again, and kept any form that was over 0.04 eV lower with no O–O or metal–metal bond. A wider search can still find lower ones. A sputtered or ALD film isn't made so, and its structure may differ.", "known_errors": "At 14 sites of seven such defects in two compositions, r²SCAN's search was repeated with about twice the starts and paths. Two, of F and Cl in an O's place, found lower starts and hadn't ended. Of the others' 14 lowest barriers, eight stayed within 0.05 eV, and six fell, by 3 to 23%, so a lower hop is often missed. Converged again in cells four times as large, in r²SCAN at the lower cutoff, 13 barriers moved by 0.06 eV (root mean square; 4% of their mean), and one of them by about 20%. Another, which moves 26 atoms, didn't converge there. At the same structures, 94 r²SCAN barriers, none of them O₂'s, differed in VASP by 0.05 eV (root mean square; 4% of their mean), and the oxide ion's by 9%. Against the RPA at the same structures, 131 barriers of F, Cl, N₂ and the oxide ion differed by 8% in r²SCAN, 4% in HSE06, 5% in DD-PBE0 and 14% in HISS (root mean squares, over their mean of 1.3 eV). These defects' prefactors weren't tested, and nor was the harmonic approximation.", "lab_check": "We know of no measured barrier or rate that is surely this defect's, so these values are unchecked.", "cell": {"atoms": "In18 Ga18 Zn36 O90", "side_Å": 12.73, "film's_density_g/cm³": 5.67}, "site": "cell 4, site 107, an O that was chosen at random, apart from its cell's others", "charges": [{"charge": "−1", "start": {"it_is": "a fluoride ion", "its_anions": [{"atom": "F", "its_metals_(and_how_many_O_each_has)": "Zn at 2.27 Å (4 O), In at 2.29 Å (6 O), In at 2.31 Å (5 O)", "Bader_charge_e": -0.81}]}, "search": "21 relaxations at neighbouring places, 20 NEBs and 22 saddles, some of which may be the same", "hops": [{"hop": "F moves to another place", "its_move_Å": 3.21, "its_metals": {"kept": "none", "lost": "In2Zn", "gained": "InGaZn"}, "saddles_on_the_way": 1, "film's_change": {"furthest_move": "F by 3.21 Å", "move_over_0.5_Å": "1 F, 1 Zn, 1 In and 1 O", "bonds_broken": "1 In–O and 1 Zn–O", "bonds_made": "1 In–O and 1 Zn–O"}, "saddle": {"its_unstable_mode_moves_most": "F", "its_anions": [{"atom": "F", "its_metals_(and_how_many_O_each_has)": "Ga at 1.95 Å (4 O), Zn at 2.34 Å (4 O)", "Bader_charge_e": -0.82}], "atoms_within_3.5_Å_of_the_moving_F_xyz": "F 0.00 0.00 0.00; Ga -0.81 -1.63 -0.70; Zn 0.24 -0.95 2.13; O -0.32 -2.32 0.94; O -0.16 1.48 -2.25; O 0.50 -1.68 -2.09; O -0.49 2.33 1.34; O -2.37 -0.80 -1.20; Zn -2.07 1.10 -1.51; O 1.70 0.31 2.23; Ga 1.30 2.06 1.84; In 1.59 0.11 -2.68; Zn 0.97 2.88 -1.30", "imaginary_wavenumber_cm⁻¹": 69}, "end": {"it_is": "a fluoride ion", "its_anions": [{"atom": "F", "its_metals_(and_how_many_O_each_has)": "Ga at 2.01 Å (4 O), Zn at 2.11 Å (4 O), In at 2.36 Å (4 O)", "Bader_charge_e": -0.81}]}, "end_over_the_start_eV": {"r²SCAN": 0.06, "HSE06": 0.01, "DD-PBE0": 0.02, "HISS": 0.12, "HSE06, relaxed": 0.0}, "barrier_eV": {"r²SCAN": 0.6, "HSE06": 0.55, "DD-PBE0": 0.55, "HISS": 0.59}, "barrier's_range_across_methods": {"eV": 0.06, "percent_of_their_mean": 10}, "zero-point_change_eV": -0.01, "rates": {"100 °C": {"prefactor_THz": 57.0, "log10_of_the_rate_per_second": {"r²SCAN": 5.6, "HSE06": 6.4, "DD-PBE0": 6.3, "HISS": 5.8}, "range_in_decades": 0.8}, "250 °C": {"prefactor_THz": 58.0, "log10_of_the_rate_per_second": {"r²SCAN": 7.9, "HSE06": 8.5, "DD-PBE0": 8.4, "HISS": 8.1}, "range_in_decades": 0.5}, "400 °C": {"prefactor_THz": 59.0, "log10_of_the_rate_per_second": {"r²SCAN": 9.2, "HSE06": 9.7, "DD-PBE0": 9.6, "HISS": 9.4}, "range_in_decades": 0.4}}, "notes": ["At the saddle, relaxing in HSE06 led to another structure, with a move of 0.7 Å, so that has no value."]}, {"hop": "F moves to another place", "its_move_Å": 4.18, "its_metals": {"kept": "none", "lost": "In2Zn", "gained": "InZn2"}, "saddles_on_the_way": 1, "film's_change": {"furthest_move": "F by 4.18 Å", "move_over_0.5_Å": "1 F, 5 O, 3 Zn and 1 In", "bonds_broken": "1 In–O and 3 Zn–O", "bonds_made": "2 Zn–O"}, "saddle": {"its_unstable_mode_moves_most": "F", "its_anions": [{"atom": "F", "its_metals_(and_how_many_O_each_has)": "Zn at 2.11 Å (3 O), Zn at 2.13 Å (4 O), In at 2.20 Å (5 O)", "Bader_charge_e": -0.82}], "atoms_within_3.5_Å_of_the_moving_F_xyz": "F 0.00 0.00 0.00; Zn 0.42 -0.82 -1.90; Zn -1.12 1.12 1.42; In 1.35 -1.11 1.33; O 2.00 -1.15 -0.79; O -2.50 0.48 0.24; O -0.01 -0.02 2.68; O -0.69 0.63 -2.51; Ga -2.25 0.53 -1.59; O 0.27 2.47 1.43; In 2.81 0.79 -0.66; O -0.10 -2.55 1.71; O 2.67 0.53 1.59; Zn -2.86 -1.30 0.66; O 1.99 1.11 -2.63", "imaginary_wavenumber_cm⁻¹": 81}, "end": {"it_is": "a fluoride ion", "its_anions": [{"atom": "F", "its_metals_(and_how_many_O_each_has)": "Zn at 2.05 Å (3 O), Zn at 2.08 Å (3 O), In at 2.46 Å (5 O)", "Bader_charge_e": -0.81}]}, "end_over_the_start_eV": {"r²SCAN": 0.38, "HSE06": 0.28, "DD-PBE0": 0.26, "HISS": 0.19, "HSE06, relaxed": 0.27}, "barrier_eV": {"r²SCAN": 1.1, "HSE06": 1.02, "DD-PBE0": 1.0, "HISS": 0.92, "HSE06, relaxed": 1.02}, "barrier's_range_across_methods": {"eV": 0.18, "percent_of_their_mean": 17}, "zero-point_change_eV": 0.05, "rates": {"100 °C": {"prefactor_THz": 1.2, "log10_of_the_rate_per_second": {"r²SCAN": -2.8, "HSE06": -1.7, "DD-PBE0": -1.4, "HISS": -0.4, "HSE06, relaxed": -1.7}, "range_in_decades": 2.4}, "250 °C": {"prefactor_THz": 1.5, "log10_of_the_rate_per_second": {"r²SCAN": 1.6, "HSE06": 2.3, "DD-PBE0": 2.6, "HISS": 3.3, "HSE06, relaxed": 2.4}, "range_in_decades": 1.7}, "400 °C": {"prefactor_THz": 1.7, "log10_of_the_rate_per_second": {"r²SCAN": 4.0, "HSE06": 4.6, "DD-PBE0": 4.8, "HISS": 5.3, "HSE06, relaxed": 4.6}, "range_in_decades": 1.3}}}], "barriers_of_the_other_hops_that_were_found,_in_r²SCAN_at_the_lower_cutoff_eV": [1.66, 1.85, 2.33]}], "note_on_the_runs": "A run of rough relaxations has up to four, with the time of all and the steps of the longest.", "run_times": ["rough r²SCAN relaxations of a search, in our DFT code, 6 runs (163 atoms): 505 to 2,377 s each on 4 vCPUs (AMD EPYC, Intel Xeon).", "rough r²SCAN bands, with their saddles and descents, in our DFT code, 20 runs (163 atoms): 176 to 6,340 s each on 4 vCPUs (AMD EPYC, Intel Xeon).", "r²SCAN saddle search and single point, in our DFT code, 2 runs (163 atoms): 272 to 294 s each on 8 vCPUs (AMD EPYC).", "single points in HSE06, DD-PBE0, HISS, with the search for lower states, in our DFT code, 3 runs (163 atoms): 644 to 1,165 s each on 16 vCPUs (AMD EPYC).", "HSE06 saddle search and single point, in our DFT code, 2 runs (163 atoms): 1,409 to 6,195 s each on 16 vCPUs (Intel Xeon).", "r²SCAN relaxation and single point, in our DFT code, 2 runs (163 atoms): 180 to 534 s each on 8 vCPUs (AMD EPYC, Intel Xeon).", "HSE06 relaxation and single point, in our DFT code (163 atoms): 1,046 s on 16 vCPUs (Intel Xeon).", "the whole cell's rough r²SCAN force constants, by finite differences, in our DFT code, 3 runs (163 atoms): 11,121 to 15,642 s each on 4 vCPUs (AMD EPYC).", "single points in HSE06, DD-PBE0, HISS, with the search for lower states, in our DFT code (163 atoms): 67 s on one H100.", "HSE06 relaxation and single point, in our DFT code (163 atoms): 25 s on one H100."]}